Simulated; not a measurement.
{"series": "Os in place of Ir at the dislocations of Ir", "what_changes": "the dislocation", "about": "These values are gathered from the members' own records, and the series may have further members that aren't given here. A pair of members is compared in the methods that have both. The methods disagree on it if two put it in opposite orders, each by more than any stated margin, and it's otherwise too close to tell if one is within that margin. Signs are counted likewise. A percentage is null where the mean size is within the margin. Agreement between methods doesn't show that they're right.", "quantities": [{"quantity": "the binding energy at the best place found, in eV (positive for attraction)", "methods_and_checks": ["Plane-wave PAW DFT, on periodic arrays of dislocations 1 to 4 nm apart. PBEsol relaxed the structures, or RPBE those of Fe, Co and Ni, and the other methods are single points. This kind of calculation narrowly missed its check against measurements. r²SCAN gave 9 of 13 bindings within a factor of 1.5 (median error 18%), while H in Al, N in Fe, O in Ta and Ag in Al were 36 to 70% too weak. Differences between like cases had 13 of 16 signs right, but a median error of 53%, where 50% was allowed. That covers only the hosts Al, Fe, Ni, Cu, Ag, Ta and W."], "members": [{"member": "1/2⟨110⟩ 60° dislocation", "PBEsol": 0.05, "r²SCAN": 0.07, "RPBE": 0.05}, {"member": "1/2⟨110⟩ edge dislocation", "PBEsol": 0.04, "r²SCAN": 0.05, "RPBE": 0.03}], "agreement": {"margin": 0.03, "all methods": {"on_each_member's_sign": {"agree": 1, "disagree": 0, "too_close_to_tell": 1}, "on_each_pair's_order": {"agree": 0, "disagree": 0, "too_close_to_tell": 1}}, "r²SCAN against PBEsol": {"on_each_member's_sign": {"agree": 2, "disagree": 0}, "on_each_pair's_order": {"agree": 0, "disagree": 0, "too_close_to_tell": 1}, "mean_difference": 0.015, "mean_absolute_difference_as_percent_of_the_mean_size": 33.3, "mean_absolute_difference_in_changes_between_members_as_percent_of_their_mean_size": null}, "RPBE against PBEsol": {"on_each_member's_sign": {"agree": 1, "disagree": 0, "too_close_to_tell": 1}, "on_each_pair's_order": {"agree": 0, "disagree": 0, "too_close_to_tell": 1}, "mean_difference": -0.005, "mean_absolute_difference_as_percent_of_the_mean_size": 11.1, "mean_absolute_difference_in_changes_between_members_as_percent_of_their_mean_size": null}}}]}